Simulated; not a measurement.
{"series": "Diffusion of W in place of Ti, with one Ti vacancy, along grain boundaries of TiSi2 (C54)", "what_changes": "the boundary", "about": "These values are gathered from the members' own records, and the series may have further members that aren't given here. A pair of members is compared in the methods that have both. The methods disagree on it if two put it in opposite orders, each by more than any stated margin, and it's otherwise too close to tell if one is within that margin. Signs are counted likewise. A percentage is null where the mean size is within the margin. Agreement between methods doesn't show that they're right.", "quantities": [{"quantity": "migration barrier in the easiest direction, in eV", "methods_and_checks": ["r²SCAN forms and saddles in the DFT code, from a learned potential's search, with the other methods as single points on those structures, scaled to their own lattices. They're at 0 K, with one defect in a small periodic cell. Each migration barrier counts from the lowest state in its own cell, so a boundary that binds the mover can have a higher one than the crystal and still carry more. A migration barrier leaves out the cost of forming the defect. Antisites weren't sought beside a guest, while one of the host's own defects stands for any small group that was found with that atom less or more. Too few measurements could be compared to pass or fail our migration barriers in conducting compounds. The mean error of r²SCAN was 1.56 eV for 3 loosely measured activation energies of guests in films of TiN (205% of their size, with all of ours too high). Such measurements disagree widely, and a film may have open gaps between its grains."], "members": [{"member": "(011) twin boundary", "r²SCAN": 4.53, "PBEsol": 4.44, "RPBE": 4.18}, {"member": "(131) twin boundary", "note": "For W in place of Ti, with one Ti vacancy, at the boundary: in this narrow cell it can travel through its periodic image, by a closed row of displaced atoms or by leaving a part of itself behind, which is no lone defect's route. Such forms, and the hops whose proposed paths do so, were set aside. At the boundary a lone Ti vacancy's lowest route passes through antisites in r²SCAN. Those weren't sought systematically beside the guest, so the guest's barrier may be too high, and its values don't compare with that vacancy's.", "r²SCAN": 4.99, "PBEsol": 4.82, "RPBE": 4.53}, {"member": "(113) twin boundary", "note": "For W in place of Ti, with one Ti vacancy, at the boundary: in this narrow cell it can travel through its periodic image, by a closed row of displaced atoms or by leaving a part of itself behind, which is no lone defect's route. Such forms, and the hops whose proposed paths do so, were set aside. For W in place of Ti, with one Ti vacancy, at the boundary: its route along [1-10] passes a form with an atom on another element's site, and such routes weren't sought systematically. At the boundary a lone Ti vacancy's lowest route passes through antisites in r²SCAN. Those weren't sought systematically beside the guest, so the guest's barrier may be too high, and its values don't compare with that vacancy's.", "r²SCAN": 3.16, "PBEsol": 3.3, "RPBE": 3.02}], "agreement": {"margin": 0.05, "all methods": {"on_each_member's_sign": {"agree": 3, "disagree": 0}, "on_each_pair's_order": {"agree": 3, "disagree": 0}}, "PBEsol against r²SCAN": {"on_each_member's_sign": {"agree": 3, "disagree": 0}, "on_each_pair's_order": {"agree": 3, "disagree": 0}, "mean_difference": -0.04, "mean_absolute_difference_as_percent_of_the_mean_size": 3.2, "mean_absolute_difference_in_changes_between_members_as_percent_of_their_mean_size": 16.9}, "RPBE against r²SCAN": {"on_each_member's_sign": {"agree": 3, "disagree": 0}, "on_each_pair's_order": {"agree": 3, "disagree": 0}, "mean_difference": -0.317, "mean_absolute_difference_as_percent_of_the_mean_size": 7.5, "mean_absolute_difference_in_changes_between_members_as_percent_of_their_mean_size": 17.5}}}, {"quantity": "segregation energy of the lowest state, in eV (negative where it's bound)", "methods_and_checks": ["r²SCAN forms and saddles in the DFT code, from a learned potential's search, with the other methods as single points on those structures, scaled to their own lattices. They're at 0 K, with one defect in a small periodic cell. Each migration barrier counts from the lowest state in its own cell, so a boundary that binds the mover can have a higher one than the crystal and still carry more. A migration barrier leaves out the cost of forming the defect. Antisites weren't sought beside a guest, while one of the host's own defects stands for any small group that was found with that atom less or more. Too few measurements could be compared to pass or fail our migration barriers in conducting compounds. The mean error of r²SCAN was 1.56 eV for 3 loosely measured activation energies of guests in films of TiN (205% of their size, with all of ours too high). Such measurements disagree widely, and a film may have open gaps between its grains. "], "members": [{"member": "(011) twin boundary", "note": "For W in place of Ti, with one Ti vacancy, in the perfect crystal: its route in any direction passes a form with an atom on another element's site, and such routes weren't sought systematically.", "r²SCAN": -0.39, "PBEsol": -0.28, "RPBE": -0.31}, {"member": "(131) twin boundary", "note": "For W in place of Ti, with one Ti vacancy, at the boundary: in this narrow cell it can travel through its periodic image, by a closed row of displaced atoms or by leaving a part of itself behind, which is no lone defect's route. Such forms, and the hops whose proposed paths do so, were set aside. For W in place of Ti, with one Ti vacancy, in the perfect crystal: its route in any direction passes a form with an atom on another element's site, and such routes weren't sought systematically. At the boundary a lone Ti vacancy's lowest route passes through antisites in r²SCAN. Those weren't sought systematically beside the guest, so the guest's barrier may be too high, and its values don't compare with that vacancy's.", "r²SCAN": -1.1, "PBEsol": -1.04, "RPBE": -1.01}, {"member": "(113) twin boundary", "note": "For W in place of Ti, with one Ti vacancy, at the boundary: in this narrow cell it can travel through its periodic image, by a closed row of displaced atoms or by leaving a part of itself behind, which is no lone defect's route. Such forms, and the hops whose proposed paths do so, were set aside. For W in place of Ti, with one Ti vacancy, at the boundary: its route along [1-10] passes a form with an atom on another element's site, and such routes weren't sought systematically. For W in place of Ti, with one Ti vacancy, in the perfect crystal: its route in any direction passes a form with an atom on another element's site, and such routes weren't sought systematically. At the boundary a lone Ti vacancy's lowest route passes through antisites in r²SCAN. Those weren't sought systematically beside the guest, so the guest's barrier may be too high, and its values don't compare with that vacancy's.", "r²SCAN": -1.45, "PBEsol": -1.49, "RPBE": -1.32}], "agreement": {"margin": 0.05, "all methods": {"on_each_member's_sign": {"agree": 3, "disagree": 0}, "on_each_pair's_order": {"agree": 3, "disagree": 0}}, "PBEsol against r²SCAN": {"on_each_member's_sign": {"agree": 3, "disagree": 0}, "on_each_pair's_order": {"agree": 3, "disagree": 0}, "mean_difference": 0.0433, "mean_absolute_difference_as_percent_of_the_mean_size": 7.1, "mean_absolute_difference_in_changes_between_members_as_percent_of_their_mean_size": 14.2}, "RPBE against r²SCAN": {"on_each_member's_sign": {"agree": 3, "disagree": 0}, "on_each_pair's_order": {"agree": 3, "disagree": 0}, "mean_difference": 0.1, "mean_absolute_difference_as_percent_of_the_mean_size": 10.2, "mean_absolute_difference_in_changes_between_members_as_percent_of_their_mean_size": 4.7}}}, {"quantity": "migration barrier in the easiest direction less the perfect crystal's, in eV", "methods_and_checks": ["r²SCAN forms and saddles in the DFT code, from a learned potential's search, with the other methods as single points on those structures, scaled to their own lattices. They're at 0 K, with one defect in a small periodic cell. Each migration barrier counts from the lowest state in its own cell, so a boundary that binds the mover can have a higher one than the crystal and still carry more. A migration barrier leaves out the cost of forming the defect. Antisites weren't sought beside a guest, while one of the host's own defects stands for any small group that was found with that atom less or more. Too few measurements could be compared to pass or fail our migration barriers in conducting compounds. The mean error of r²SCAN was 1.56 eV for 3 loosely measured activation energies of guests in films of TiN (205% of their size, with all of ours too high). Such measurements disagree widely, and a film may have open gaps between its grains."], "members": [{"member": "(011) twin boundary", "note": "For W in place of Ti, with one Ti vacancy, in the perfect crystal: its route in any direction passes a form with an atom on another element's site, and such routes weren't sought systematically.", "r²SCAN": -0.68, "PBEsol": -0.82, "RPBE": -0.61}, {"member": "(131) twin boundary", "note": "For W in place of Ti, with one Ti vacancy, at the boundary: in this narrow cell it can travel through its periodic image, by a closed row of displaced atoms or by leaving a part of itself behind, which is no lone defect's route. Such forms, and the hops whose proposed paths do so, were set aside. For W in place of Ti, with one Ti vacancy, in the perfect crystal: its route in any direction passes a form with an atom on another element's site, and such routes weren't sought systematically. At the boundary a lone Ti vacancy's lowest route passes through antisites in r²SCAN. Those weren't sought systematically beside the guest, so the guest's barrier may be too high, and its values don't compare with that vacancy's.", "r²SCAN": -0.23, "PBEsol": -0.44, "RPBE": -0.26}, {"member": "(113) twin boundary", "note": "For W in place of Ti, with one Ti vacancy, at the boundary: in this narrow cell it can travel through its periodic image, by a closed row of displaced atoms or by leaving a part of itself behind, which is no lone defect's route. Such forms, and the hops whose proposed paths do so, were set aside. For W in place of Ti, with one Ti vacancy, at the boundary: its route along [1-10] passes a form with an atom on another element's site, and such routes weren't sought systematically. For W in place of Ti, with one Ti vacancy, in the perfect crystal: its route in any direction passes a form with an atom on another element's site, and such routes weren't sought systematically. At the boundary a lone Ti vacancy's lowest route passes through antisites in r²SCAN. Those weren't sought systematically beside the guest, so the guest's barrier may be too high, and its values don't compare with that vacancy's.", "r²SCAN": -2.06, "PBEsol": -1.96, "RPBE": -1.77}], "agreement": {"margin": 0.05, "all methods": {"on_each_member's_sign": {"agree": 3, "disagree": 0}, "on_each_pair's_order": {"agree": 3, "disagree": 0}}, "PBEsol against r²SCAN": {"on_each_member's_sign": {"agree": 3, "disagree": 0}, "on_each_pair's_order": {"agree": 3, "disagree": 0}, "mean_difference": -0.0833, "mean_absolute_difference_as_percent_of_the_mean_size": 15.2, "mean_absolute_difference_in_changes_between_members_as_percent_of_their_mean_size": 16.9}, "RPBE against r²SCAN": {"on_each_member's_sign": {"agree": 3, "disagree": 0}, "on_each_pair's_order": {"agree": 3, "disagree": 0}, "mean_difference": 0.11, "mean_absolute_difference_as_percent_of_the_mean_size": 13.1, "mean_absolute_difference_in_changes_between_members_as_percent_of_their_mean_size": 17.5}}}, {"quantity": "activation energy of that mover's dilute flux in the easiest direction less the perfect crystal's, in eV (with the segregation energy counted)", "methods_and_checks": ["r²SCAN forms and saddles in the DFT code, from a learned potential's search, with the other methods as single points on those structures, scaled to their own lattices. They're at 0 K, with one defect in a small periodic cell. Each migration barrier counts from the lowest state in its own cell, so a boundary that binds the mover can have a higher one than the crystal and still carry more. A migration barrier leaves out the cost of forming the defect. Antisites weren't sought beside a guest, while one of the host's own defects stands for any small group that was found with that atom less or more. Too few measurements could be compared to pass or fail our migration barriers in conducting compounds. The mean error of r²SCAN was 1.56 eV for 3 loosely measured activation energies of guests in films of TiN (205% of their size, with all of ours too high). Such measurements disagree widely, and a film may have open gaps between its grains. "], "members": [{"member": "(011) twin boundary", "note": "For W in place of Ti, with one Ti vacancy, in the perfect crystal: its route in any direction passes a form with an atom on another element's site, and such routes weren't sought systematically.", "r²SCAN": -1.07, "PBEsol": -1.1, "RPBE": -0.92}, {"member": "(131) twin boundary", "note": "For W in place of Ti, with one Ti vacancy, at the boundary: in this narrow cell it can travel through its periodic image, by a closed row of displaced atoms or by leaving a part of itself behind, which is no lone defect's route. Such forms, and the hops whose proposed paths do so, were set aside. For W in place of Ti, with one Ti vacancy, in the perfect crystal: its route in any direction passes a form with an atom on another element's site, and such routes weren't sought systematically. At the boundary a lone Ti vacancy's lowest route passes through antisites in r²SCAN. Those weren't sought systematically beside the guest, so the guest's barrier may be too high, and its values don't compare with that vacancy's.", "r²SCAN": -1.34, "PBEsol": -1.48, "RPBE": -1.27}, {"member": "(113) twin boundary", "note": "For W in place of Ti, with one Ti vacancy, at the boundary: in this narrow cell it can travel through its periodic image, by a closed row of displaced atoms or by leaving a part of itself behind, which is no lone defect's route. Such forms, and the hops whose proposed paths do so, were set aside. For W in place of Ti, with one Ti vacancy, at the boundary: its route along [1-10] passes a form with an atom on another element's site, and such routes weren't sought systematically. For W in place of Ti, with one Ti vacancy, in the perfect crystal: its route in any direction passes a form with an atom on another element's site, and such routes weren't sought systematically. At the boundary a lone Ti vacancy's lowest route passes through antisites in r²SCAN. Those weren't sought systematically beside the guest, so the guest's barrier may be too high, and its values don't compare with that vacancy's.", "r²SCAN": -3.51, "PBEsol": -3.45, "RPBE": -3.09}], "agreement": {"margin": 0.05, "all methods": {"on_each_member's_sign": {"agree": 3, "disagree": 0}, "on_each_pair's_order": {"agree": 3, "disagree": 0}}, "PBEsol against r²SCAN": {"on_each_member's_sign": {"agree": 3, "disagree": 0}, "on_each_pair's_order": {"agree": 3, "disagree": 0}, "mean_difference": -0.0367, "mean_absolute_difference_as_percent_of_the_mean_size": 3.9, "mean_absolute_difference_in_changes_between_members_as_percent_of_their_mean_size": 8.2}, "RPBE against r²SCAN": {"on_each_member's_sign": {"agree": 3, "disagree": 0}, "on_each_pair's_order": {"agree": 3, "disagree": 0}, "mean_difference": 0.213, "mean_absolute_difference_as_percent_of_the_mean_size": 10.8, "mean_absolute_difference_in_changes_between_members_as_percent_of_their_mean_size": 14.3}}}]}